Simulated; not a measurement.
{"material": "I4₁/amd In₂S₃(001) on Pm-3m CsPbCl₃(100)", "family": "junctions of semiconductors and insulators", "design": {"substrate": "CsPbCl3", "film": "In2S3", "fit": 1}, "method": "One abrupt interface between two stoichiometric slabs in vacuum, at 0 K, with the film strained to the substrate. Indices are on the axes of each space group's standard setting. Each crystal was relaxed beforehand in r²SCAN+rVV10 in VASP. The learned potential PET-MAD ranked its faces and endings, and with D3 chose the arrangement, and but for magnetic metals and some other magnets set the film's thinning and inner displacements and each slab's far face, which DFT holds as they are. r²SCAN+rVV10 in our DFT code (PAW, 480 eV, dipole correction) relaxed up to 6 Å on each side of the interface, and the same atoms of each slab alone, for up to three pairs of endings. The values are those of the pair with the highest work of separation less the cost of its two cuts, which is the potential's less what the bare slabs gain in DFT. Band edges are those of the unstrained bulk crystals in HSE06, plus any spin–orbit shift, lined up by the atoms' potentials in each slab's middle, and followed to the interface along any field there. The spin–orbit shifts of CsPbCl₃ are HSE06's own, on that build. They're how far the whole zone's edges move, against the mean potential, when the coupling is turned on. The spin–orbit shifts of In₂S₃ are from r²SCAN in VASP. For In₂S₃, VASP's first run ended with a residual of over 0.02 in its density, so the shifts are a second's, which left the kinetic energy's density unmixed.", "check_against_measurements": {"summary": "The valence offsets were compared with published measurements on 103 pairs, whatever face was measured, and the conduction offsets on 40, many of them derived from measured gaps. They were 0.91 and 0.93 eV off (root mean square). Half of the valence offsets were within 0.38 eV, but 19 missed by over 1 eV, and the worst by 3.9 eV. Sorted afterwards, those with a face that is said to be made neutral by a partly filled plane, or with a warning of a field, did no better than predicting no change, and those with a gap of over 6 eV were about 1.2 eV off. The work and the dipole are unchecked. About a fifth of the library was added after this comparison: most of its magnets, ordered alloys and semimetals, every crystal of over 24 atoms, and those with Pr, Nd or a noble gas.", "properties": {"valence offset": {"bar": "missed, with a mean error in a change of 0.92 eV, against a bar of 0.35 and 1.76 for predicting no change", "least_change_taken_as_resolved": "0.95 eV"}, "conduction offset": {"bar": "missed, with a mean error in a change of 0.70 eV, against a bar of 0.35 and 1.42 for predicting no change", "least_change_taken_as_resolved": "0.95 eV"}}}, "known_limit": "Our DFT code often warns that a k-mesh, which is shifted off Γ, lacks the crystal's symmetry. For 107 bulk crystals with that warning, the HSE06 gaps were within 0.1 eV of VASP's. Its effect on the slabs is untested.", "warnings": ["Only those faces of In₂S₃ that have small cells were tried, so it may have one of lower energy.", "Nothing tests how far the two crystals would react in time, or whether this interface could be grown. Other faces, endings or oxygen contents can give very different values."], "caution": "Some of these results are doubtful; see the notes after them.", "substrate": {"formula": "CsPbCl3", "space_group": "Pm-3m", "lattice_lengths_A": [5.625, 5.625, 5.625], "face": "(100)", "cells_in_the_ending": 1, "outer_planes_before_relaxing": "PbCl₂, CsCl at 2.8 Å", "on_the_relaxed_bare_face": "each element's outermost atom lies at a depth of 0.0 Å for Pb, 0.3 Å for Cl and 2.7 Å for Cs", "hse06_gap_eV": 1.34, "r2scan_rvv10_gap_without_spin_orbit_coupling_eV": 2.31, "spin_orbit_coupling_included": true, "bare_ionisation_energy_eV": 4.9, "bare_electron_affinity_eV": 3.55}, "film": {"formula": "In2S3", "space_group": "I4_1/amd", "lattice_lengths_A": [7.643, 7.643, 32.488], "face": "(001)", "cells_in_the_ending": 1, "outer_planes_before_relaxing": "In₂S₄, In at 1.3 Å, In₂S₄ at 2.8 Å", "on_the_relaxed_bare_face": "each element's outermost atom lies at a depth of 0.0 Å for S and 0.5 Å for In", "note": "The lattice lengths are the unstrained crystal's, and the bare levels the strained film's.", "hse06_gap_eV": 1.93, "r2scan_rvv10_gap_without_spin_orbit_coupling_eV": 1.45, "spin_orbit_coupling_included": true, "bare_ionisation_energy_eV": 6.68, "bare_electron_affinity_eV": 4.74}, "fit": "1 cell of In₂S₃(001) on 2 of CsPbCl₃(100), with [100] along [011], in 63.3 Å² and 100 atoms; the film is strained by +4.1% and +4.1% in the plane and −5.0% along its normal", "values": {"valence_offset_eV": -0.95, "conduction_offset_eV": -0.36, "work_of_separation_J_per_m2": 0.49, "shortest_distance_across_A": 2.69, "interface_dipole_eV": 0.83, "alignment": "staggered (type II), with the lower conduction edge in In₂S₃ and the higher valence edge in CsPbCl₃"}, "standard_errors": {}, "definitions": {"valence_offset_eV": "The film's valence edge less the substrate's.", "conduction_offset_eV": "The film's conduction edge less the substrate's.", "work_of_separation_J_per_m2": "The energy to part the interface into two relaxed slabs, with the film still strained.", "shortest_distance_across_A": "The shortest distance between an atom of the substrate and one of the film.", "interface_dipole_eV": "How far joining raises the film's levels against the substrate's, from where a common vacuum level puts them."}, "search": ["the learned potential PET-MAD, with D3's dispersion, relaxed 32 placings of 2 pairs of endings, and has a work of separation of 0.45 J/m² for this one", "CsPbCl₃ ends, before relaxing and in one cell of its face, in PbCl₂, CsCl at 2.8 Å", "In₂S₃ ends, before relaxing and in one cell of its face, in In₂S₄, In at 1.3 Å, In₂S₄ at 2.8 Å"], "other_endings": ["in the same DFT with CsPbCl₃ ending in CsCl, PbCl₂ at 2.8 Å, which ranks 0.13 J/m² behind: valence offset −1.34 eV, conduction offset −0.75 eV, dipole +1.08 eV and work of separation 0.36 J/m², with a bare ionisation energy of 4.25 eV for CsPbCl₃ and In–Cl nearest across (its joined cell's furthest atom, of Cs, moved 0.58 Å; less sure, for a field in a slab)"], "bonding": "shortest distance across 2.69 Å (In–Cl, the film's atom first); contacts within 1.17 times their covalent radii and 0.7 Å of both atoms' shortest: In–Cl 3.2 per nm² at 2.69 Å, S–Pb 1.6 per nm² at 2.91 Å", "structure": {"cell_A": [[5.625, 5.625, 0.0], [-5.625, 5.625, 0.0], [0.0, 0.0, 57.6]], "symbols": "Cs Cl Pb Cl Cl Cs Cl Pb Cl Cl Cs Cl Pb Cl Cl Cs Cl Pb Cl Cl Cs Cl Pb Cl Cl Cs Cl Pb Cl Cl Cs Cl Pb Cl Cl Cs Cl Pb Cl Cl S S In In S S In S S In In S S In S S In In S S S S In In S S In S S In In S S In S S In In S S S S In In S S In S S In In S S In S S In In S S", "substrate_atoms": 40, "positions_from_the_learned_potential_A": [[5.62, 5.62, 7.68], [2.78, 2.8, 7.14], [2.8, 2.81, 9.91], [-0.01, 2.8, 10.04], [-2.83, 5.63, 10.04], [0.0, 0.0, 12.83], [2.81, 2.81, 12.83], [2.81, 2.81, 15.64], [0.0, 2.81, 15.64], [-2.81, 5.63, 15.64], [0.0, 0.0, 18.46], [2.81, 2.81, 18.46], [2.81, 2.81, 21.27], [0.0, 2.81, 21.27], [-2.81, 5.63, 21.27], [-0.03, 0.04, 23.94], [2.49, 3.12, 24.11], [-2.71, 8.31, 26.87], [-0.05, 2.87, 27.07], [-2.83, 5.65, 26.11], [-0.01, 5.62, 7.68], [2.78, 8.43, 7.14], [2.8, 8.44, 9.91], [-0.01, 8.42, 10.04], [2.79, 5.63, 10.04], [0.0, 5.63, 12.83], [2.81, 8.44, 12.83], [2.81, 8.44, 15.64], [-0.0, 8.44, 15.64], [2.81, 5.63, 15.64], [0.0, 5.63, 18.46], [2.81, 8.44, 18.46], [2.81, 8.44, 21.27], [-0.0, 8.44, 21.27], [2.81, 5.63, 21.27], [0.05, 5.62, 24.02], [3.08, 8.08, 24.05], [2.66, 8.56, 26.86], [-0.05, 8.5, 26.13], [2.65, 5.64, 27.07], [0.1, 5.44, 50.46], [2.54, 3.01, 50.46], [2.72, 5.62, 50.0], [-0.08, 2.83, 49.99], [5.36, 5.82, 50.21], [2.91, 8.26, 50.21], [-1.49, 7.04, 49.27], [2.85, 5.75, 47.5], [-0.2, 2.7, 47.5], [-0.03, 11.2, 47.72], [2.67, 8.5, 47.73], [-2.96, 5.58, 47.78], [-0.03, 8.5, 47.78], [1.32, 4.23, 46.31], [0.02, 11.15, 45.21], [2.62, 8.55, 45.22], [-3.02, 5.51, 45.15], [0.04, 8.56, 45.15], [-0.23, 5.78, 45.09], [-2.75, 8.3, 45.09], [-2.75, 5.78, 42.6], [-0.23, 8.3, 42.6], [0.03, 5.51, 42.54], [2.61, 2.95, 42.55], [2.62, 5.53, 42.48], [0.02, 2.93, 42.48], [1.32, 9.85, 41.39], [-0.02, 5.56, 39.95], [2.66, 2.89, 39.96], [2.73, 5.63, 39.99], [-0.09, 2.82, 39.99], [5.47, 5.71, 40.02], [2.79, 8.37, 40.02], [-1.49, 7.04, 38.59], [2.83, 5.74, 37.51], [-0.19, 2.71, 37.5], [5.42, 5.76, 37.44], [2.84, 8.32, 37.43], [-3.05, 5.49, 37.38], [0.06, 8.59, 37.38], [0.06, 11.11, 34.89], [2.58, 8.59, 34.89], [-2.77, 5.75, 34.83], [-0.21, 8.33, 34.83], [-0.19, 5.74, 34.76], [-2.79, 8.34, 34.76], [4.13, 7.04, 33.69], [-2.83, 5.72, 32.21], [-0.17, 8.37, 32.22], [-0.08, 5.62, 32.27], [2.76, 2.79, 32.29], [2.65, 5.53, 32.36], [0.02, 2.89, 32.36], [1.19, 9.98, 30.86], [0.08, 5.46, 29.78], [2.58, 2.97, 29.78], [2.69, 5.62, 29.79], [-0.07, 2.84, 29.79], [5.35, 5.82, 29.49], [2.83, 8.35, 29.73]], "relaxed_positions_A": [[5.62, 5.62, 7.68], [2.78, 2.8, 7.14], [2.8, 2.81, 9.91], [-0.01, 2.8, 10.04], [-2.83, 5.63, 10.04], [0.0, 0.0, 12.83], [2.81, 2.81, 12.83], [2.81, 2.81, 15.64], [0.0, 2.81, 15.64], [-2.81, 5.63, 15.64], [0.0, 0.0, 18.46], [2.81, 2.81, 18.46], [2.81, 2.81, 21.27], [0.0, 2.81, 21.27], [-2.81, 5.63, 21.27], [-0.03, 0.05, 23.89], [2.46, 3.13, 24.11], [-2.71, 8.31, 26.83], [-0.06, 2.88, 27.08], [-2.83, 5.65, 26.03], [-0.01, 5.62, 7.68], [2.78, 8.43, 7.14], [2.8, 8.44, 9.91], [-0.01, 8.42, 10.04], [2.79, 5.63, 10.04], [0.0, 5.63, 12.83], [2.81, 8.44, 12.83], [2.81, 8.44, 15.64], [0.0, 8.44, 15.64], [2.81, 5.63, 15.64], [0.0, 5.63, 18.46], [2.81, 8.44, 18.46], [2.81, 8.44, 21.27], [0.0, 8.44, 21.27], [2.81, 5.63, 21.27], [0.04, 5.62, 23.94], [3.09, 8.09, 24.05], [2.65, 8.57, 26.82], [-0.06, 8.49, 26.05], [2.65, 5.65, 27.08], [0.11, 5.44, 50.46], [2.54, 3.01, 50.47], [2.72, 5.62, 50.0], [-0.07, 2.83, 50.0], [5.36, 5.82, 50.21], [2.92, 8.26, 50.22], [-1.49, 7.04, 49.28], [2.85, 5.75, 47.51], [-0.2, 2.7, 47.5], [-0.03, 11.2, 47.73], [2.67, 8.5, 47.73], [-2.95, 5.57, 47.79], [-0.02, 8.5, 47.79], [1.33, 4.23, 46.31], [0.02, 11.15, 45.22], [2.63, 8.55, 45.22], [-3.02, 5.51, 45.15], [0.05, 8.56, 45.15], [-0.23, 5.78, 45.1], [-2.75, 8.3, 45.1], [-2.75, 5.78, 42.6], [-0.23, 8.3, 42.61], [0.03, 5.51, 42.55], [2.61, 2.95, 42.55], [2.62, 5.53, 42.49], [0.03, 2.93, 42.48], [1.32, 9.85, 41.39], [-0.01, 5.56, 39.96], [2.66, 2.89, 39.96], [2.73, 5.63, 40.0], [-0.08, 2.82, 39.99], [5.47, 5.71, 40.03], [2.8, 8.37, 40.03], [-1.49, 7.04, 38.6], [2.84, 5.74, 37.51], [-0.19, 2.71, 37.51], [5.43, 5.76, 37.44], [2.85, 8.32, 37.44], [-3.04, 5.49, 37.38], [0.06, 8.59, 37.38], [0.06, 11.11, 34.89], [2.59, 8.59, 34.89], [-2.77, 5.75, 34.83], [-0.2, 8.33, 34.83], [-0.19, 5.74, 34.76], [-2.79, 8.34, 34.77], [4.14, 7.04, 33.68], [-2.82, 5.72, 32.22], [-0.17, 8.37, 32.22], [-0.08, 5.63, 32.26], [2.76, 2.8, 32.29], [2.65, 5.53, 32.35], [0.02, 2.9, 32.35], [1.22, 9.96, 30.85], [0.08, 5.46, 29.77], [2.59, 2.97, 29.77], [2.7, 5.62, 29.77], [-0.06, 2.84, 29.77], [5.36, 5.82, 29.5], [2.84, 8.34, 29.72]], "largest_force_eV_per_A": 0.065}, "notes_on_the_results": {"warnings": ["The slab of CsPbCl₃ carries a field, by which its levels are put 0.15 eV higher at the interface than in its middle. The values are less sure for that.", "The comparison with measurements had no search of the whole zone, and took every spin–orbit shift from r²SCAN, so it doesn't test how the edges of CsPbCl₃ are found here."]}, "run_times": ["structure search with the learned potential PET-MAD and D3 (100 atoms): 356 s on 16 vCPUs (AMD EPYC).", "r²SCAN+rVV10 potentials and edges of a bulk crystal in our DFT code, 2 runs (5 to 40 atoms): 5 to 16 s each on 16 vCPUs (AMD EPYC).", "HSE06 band edges of a bulk crystal in our DFT code (5 atoms): 9 s on 16 vCPUs (AMD EPYC).", "HSE06 band edges of a bulk crystal in our DFT code (40 atoms): 16 s on 60 vCPUs (AMD EPYC).", "r²SCAN+rVV10 relaxation of a slab in our DFT code, 5 runs (40 to 100 atoms): 39 to 736 s each on 16 vCPUs (Intel Xeon).", "r²SCAN+rVV10 single point of a slab in our DFT code, 5 runs (40 to 100 atoms): 28 to 127 s each on 16 vCPUs (AMD EPYC).", "HSE06 band edges of CsPbCl₃, at listed points and over the zone, in our DFT code (5 atoms): 10 s on 16 vCPUs (AMD EPYC).", "HSE06 band edges of CsPbCl₃ over the zone, without and with spin–orbit coupling, each started from r²SCAN, in our DFT code (5 atoms): 109 s on 16 vCPUs (Intel Xeon).", "HSE06 band edges of In₂S₃, at listed points and over the zone, in our DFT code (40 atoms): 47 s on 16 vCPUs (AMD EPYC)."]}